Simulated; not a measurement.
{"material": "Fddd TiSi₂(111) on Pm-3m Ca₃SnO(100)", "family": "metals on semiconductors and insulators", "design": {"substrate": "Ca3SnO", "film": "TiSi2", "fit": 1}, "method": "One abrupt interface between two stoichiometric slabs in vacuum, at 0 K, with the film strained to the substrate. Indices are on the axes of each space group's standard setting. Each crystal was relaxed beforehand in r²SCAN+rVV10 in VASP. The learned potential PET-MAD ranked its faces and endings, and with D3 chose the arrangement, and but for magnetic metals and some other magnets set the film's thinning and inner displacements and each slab's far face, which DFT holds as they are. r²SCAN+rVV10 in our DFT code (PAW, 480 eV, dipole correction) relaxed up to 6 Å on each side of the interface, and the same atoms of each slab alone, for up to three pairs of endings. The values are those of the pair with the highest work of separation less the cost of its two cuts, which is the potential's less what the bare slabs gain in DFT. Band edges are those of the unstrained bulk crystals in HSE06, plus any spin–orbit shift from r²SCAN in VASP, lined up by the atoms' potentials in each slab's middle, and followed to the interface along any field there.", "check_against_measurements": {"summary": "The barriers were compared with published measurements on 249 pairs, whatever face was measured and with a pair's two barriers related by its measured gap, and were 0.45 eV off for electrons and 0.53 for holes (root mean square), with the largest misses on wide gaps. Their differences between two substrates under one metal beat predicting none, though for electrons only narrowly without the gaps of over 5 eV, but those between two metals on one substrate didn't: they were 0.44 eV off against 0.38, though 70% of those measured at 0.2 eV or more had the right sign. The works were compared with those of 62 pairs, mostly from liquid drops on ceramics or glass and then raised by 28% (the median by which the solid metals' calculated surface energies exceed their liquids' measured surface tensions), and were 0.76 J/m² too high on average, most of all on nitrides, SiC and diamond, and their differences were worse than predicting none (1.04 against 0.54 J/m²). The dipole is unchecked. Where two metals' barriers were calculated to differ by 0.65 eV or more, the measured difference was typically a third of that, so a ranking of metals is the calculation's, and may not hold in real contacts. The 25 electron barriers that were calculated at 0.6 eV or less, with 1.5 eV or more for holes, were 0.5 eV too low on average. About a fifth of the library was added after this comparison: most of its magnets, ordered alloys and semimetals, every crystal of over 24 atoms, and those with Pr, Nd or a noble gas. Eleven electron barriers with those metals, seven of them Cr's, were then 0.77 eV off, or 0.43 without Cr on BN, which was 2.2 eV too low. Three more were stopped unfinished.", "properties": {"electron barrier": {"bar": "missed, with an error in a change of substrate of 0.63 eV, against a bar of 0.40 and 1.31 for predicting no change", "least_change_taken_as_resolved": "0.65 eV"}, "hole barrier": {"bar": "missed, with an error in a change of substrate of 0.80 eV, against a bar of 0.40 and 1.71 for predicting no change", "least_change_taken_as_resolved": "0.8 eV"}}, "failed": {"a barrier's change between two metals on one substrate": "an error of 0.44 eV, against a bar of 0.40 and 0.38 for predicting no change", "work of separation": "an error in a change of 1.04 J/m², against a bar of 0.45 and 0.54 for predicting no change"}}, "known_limit": "Against measurements of liquid metals on crystals with a gap, this method's works of separation did worse than predicting no change. They are those of ideal, clean faces, and can be many times the measured ones, above all on diamond, SiC and nitrides.", "warnings": ["Nothing tests how far the two crystals would react in time, or whether this interface could be grown. Other faces, endings or oxygen contents can give very different values."], "caution": "Some of these results are doubtful; see the notes after them.", "substrate": {"formula": "Ca3SnO", "space_group": "Pm-3m", "lattice_lengths_A": [4.809, 4.809, 4.809], "face": "(100)", "cells_in_the_ending": 2, "outer_planes_before_relaxing": "Ca₂O, Ca₂Sn₂ at 2.4 Å", "on_the_relaxed_bare_face": "each element's outermost atom lies at a depth of 0.0 Å for O, 0.0 Å for Ca and 2.1 Å for Sn", "hse06_gap_eV": 0.24, "r2scan_rvv10_gap_without_spin_orbit_coupling_eV": 0.12, "spin_orbit_coupling_included": true, "bare_ionisation_energy_eV": 1.56, "bare_electron_affinity_eV": 1.32}, "film": {"formula": "TiSi2", "space_group": "Fddd", "lattice_lengths_A": [4.777, 8.226, 8.508], "face": "(111)", "cells_in_the_ending": 1, "outer_planes_before_relaxing": "Si, Si at 0.9 Å, Ti at 1.3 Å, Ti at 2.2 Å (the cut goes through a plane of Si₂, and leaves it partly filled, with Si)", "on_the_relaxed_bare_face": "each element's outermost atom lies at a depth of 0.0 Å for Si and 0.9 Å for Ti", "note": "The lattice lengths are the unstrained crystal's, and the bare levels the strained film's.", "bare_work_function_eV": 4.59}, "fit": "4 cells of TiSi₂(111) on 4 of Ca₃SnO(100), with [1-10] along [001], in 92.5 Å² and 196 atoms; the film is strained by +1.7% and +1.1% in the plane and −0.5% along its normal", "values": {"electron_barrier_eV": 0.72, "hole_barrier_eV": -0.48, "work_of_separation_J_per_m2": 1.17, "shortest_distance_across_A": 1.73, "interface_dipole_eV": 2.54}, "standard_errors": {"electron_barrier_eV": 0.48, "hole_barrier_eV": 0.48, "interface_dipole_eV": 0.48}, "definitions": {"electron_barrier_eV": "The substrate's conduction edge less the Fermi level.", "hole_barrier_eV": "The Fermi level less the substrate's valence edge.", "work_of_separation_J_per_m2": "The energy to part the interface into two relaxed slabs, with the film still strained.", "shortest_distance_across_A": "The shortest distance between an atom of the substrate and one of the film.", "interface_dipole_eV": "How far joining raises the film's levels against the substrate's, from where a common vacuum level puts them.", "standard_errors": "Rough allowances for tied endings, a field in a slab, charge in r²SCAN's bands or a semimetal's gap on the k-mesh. They aren't statistical, and leave out the method's own error."}, "search": ["the learned potential PET-MAD, with D3's dispersion, relaxed 32 placings, and has a work of separation of 1.28 J/m² for this one", "Ca₃SnO(100) is made neutral by a partly filled outer plane, and ends, before relaxing and in 2 cells of its face, in Ca₂O, Ca₂Sn₂ at 2.4 Å", "TiSi₂ ends, before relaxing and in one cell of its face, in Si, Si at 0.9 Å, Ti at 1.3 Å, Ti at 2.2 Å (the cut goes through a plane of Si₂, and leaves it partly filled, with Si)"], "other_endings": [], "bonding": "shortest distance across 1.73 Å (Si–O, the film's atom first); contacts within 1.17 times their covalent radii and 0.7 Å of both atoms' shortest: Si–O 1.1 per nm² at 1.73 Å, Ti–O 1.1 per nm² at 1.94 Å, Si–Ca 7.6 per nm² at 2.89–3.23 Å, Ti–Ca 2.2 per nm² at 3.00–3.26 Å", "structure": {"cell_A": [[0.0, 4.809, 0.0], [-19.235, 0.0, 0.0], [0.0, 0.0, 53.76]], "symbols": "Ca Ca O Ca Sn Ca Sn Ca Ca O Ca Ca O Ca Sn Ca Sn Ca Ca O Ca Ca O Ca Sn Ca Sn Ca Ca O Ca Ca O Ca Sn Ca Sn Ca Ca O Ca Ca O Ca Sn Ca Sn Ca Ca O Ca Ca O Ca Sn Ca Sn Ca Ca O Ca Ca O Ca Sn Ca Sn Ca Ca O Ca Ca O Ca Sn Ca Sn Ca Ca O Ca Ca O Ca Sn Ca Sn Ca Ca O Ca Ca O Ca Sn Ca Sn Ca Ca O Si Si Ti Ti Si Si Si Si Ti Ti Si Si Si Si Ti Ti Si Si Si Si Ti Ti Si Si Si Si Ti Ti Si Si Si Si Ti Ti Si Si Si Si Ti Ti Si Si Si Si Ti Ti Si Si Si Si Ti Ti Si Si Si Si Ti Ti Si Si Si Si Ti Ti Si Si Si Si Ti Ti Si Si Si Si Ti Ti Si Si Si Si Ti Ti Si Si Si Si Ti Ti Si Si Si Si Ti Ti Si Si", "substrate_atoms": 100, "positions_from_the_learned_potential_A": [[-0.24, 2.4, 7.26], [-2.87, 4.8, 7.23], [-2.35, 2.41, 7.21], [-2.69, 2.4, 9.5], [-0.01, 0.0, 9.34], [-6.95, 2.4, 9.44], [-4.83, 4.81, 9.67], [-0.01, 2.41, 11.78], [-2.39, 0.0, 11.9], [-2.39, 2.4, 11.93], [-4.81, 2.41, 11.99], [-7.23, 0.0, 11.86], [-7.23, 2.4, 11.85], [-2.4, 2.4, 14.29], [0.0, 0.0, 14.29], [-7.21, 2.4, 14.29], [-4.81, 0.0, 14.29], [0.0, 2.4, 16.69], [-2.4, 0.0, 16.69], [-2.4, 2.4, 16.69], [-4.81, 2.4, 16.69], [-7.21, 0.0, 16.69], [-7.21, 2.4, 16.69], [-2.4, 2.4, 19.1], [0.0, 0.0, 19.1], [-7.21, 2.4, 19.1], [-4.81, 0.0, 19.1], [0.0, 2.4, 21.5], [-2.4, 0.0, 21.5], [-2.4, 2.4, 21.5], [-4.81, 2.4, 21.5], [-7.21, 0.0, 21.5], [-7.21, 2.4, 21.5], [-2.4, 2.4, 23.91], [0.0, 0.0, 23.91], [-7.21, 2.4, 23.91], [-4.81, 0.0, 23.91], [-0.05, 2.4, 26.25], [-2.46, 4.79, 26.4], [-2.42, 2.39, 26.33], [-4.81, 2.37, 26.53], [-7.17, 4.8, 26.37], [-7.21, 2.39, 26.29], [-2.12, 2.39, 29.03], [-0.01, 0.0, 28.47], [-7.52, 2.41, 28.97], [-4.81, 4.7, 28.83], [-5.11, 2.13, 31.04], [-8.83, 0.14, 31.35], [-7.46, 2.2, 31.36], [-9.86, 2.4, 7.26], [-12.49, 4.8, 7.23], [-11.96, 2.41, 7.21], [-12.3, 2.4, 9.5], [-9.63, 0.0, 9.34], [-16.57, 2.4, 9.44], [-14.44, 4.81, 9.67], [-9.62, 2.41, 11.78], [-12.01, 0.0, 11.9], [-12.01, 2.4, 11.93], [-14.43, 2.41, 11.99], [-16.85, 0.0, 11.86], [-16.85, 2.4, 11.85], [-12.02, 2.4, 14.29], [-9.62, 0.0, 14.29], [-16.83, 2.4, 14.29], [-14.43, 0.0, 14.29], [-9.62, 2.4, 16.69], [-12.02, 0.0, 16.69], [-12.02, 2.4, 16.69], [-14.43, 2.4, 16.69], [-16.83, 0.0, 16.69], [-16.83, 2.4, 16.69], [-12.02, 2.4, 19.1], [-9.62, 0.0, 19.1], [-16.83, 2.4, 19.1], [-14.43, 0.0, 19.1], [-9.62, 2.4, 21.5], [-12.02, 0.0, 21.5], [-12.02, 2.4, 21.5], [-14.43, 2.4, 21.5], [-16.83, 0.0, 21.5], [-16.83, 2.4, 21.5], [-12.02, 2.4, 23.91], [-9.62, 0.0, 23.91], [-16.83, 2.4, 23.91], [-14.43, 0.0, 23.91], [-9.59, 2.4, 26.23], [-12.06, 0.01, 26.32], [-12.03, 2.41, 26.31], [-14.4, 2.43, 26.4], [-16.81, 0.01, 26.27], [-16.81, 2.42, 26.25], [-11.79, 2.41, 28.8], [-9.68, 4.8, 28.43], [-16.95, 2.41, 28.64], [-14.43, 0.1, 28.71], [-14.39, 2.78, 31.03], [-17.38, 0.01, 30.9], [-16.76, 2.4, 30.94], [-18.61, 0.99, 46.55], [-15.75, 3.51, 45.96], [-13.44, 4.64, 45.65], [-16.26, 1.03, 44.83], [-14.0, 2.29, 44.22], [-16.87, 3.48, 43.49], [-14.6, 4.59, 43.24], [-17.4, 0.96, 42.26], [-15.2, 2.23, 41.96], [-13.23, 4.62, 41.04], [-15.8, 4.65, 40.73], [-13.86, 2.26, 39.8], [-16.38, 2.15, 39.53], [-14.44, 4.56, 38.6], [-17.02, 4.6, 38.29], [-15.03, 2.19, 37.39], [-17.63, 2.23, 37.1], [-15.64, 4.64, 36.14], [-13.39, 0.95, 35.83], [-16.23, 2.15, 35.12], [-14.03, 3.41, 34.52], [-16.84, 4.6, 33.84], [-14.66, 0.95, 33.39], [-16.73, 2.31, 32.66], [-13.8, 2.19, 46.55], [-10.94, 4.71, 45.96], [-8.63, 1.03, 45.65], [-11.45, 2.23, 44.83], [-9.19, 3.49, 44.22], [-12.06, 4.68, 43.49], [-9.79, 0.98, 43.24], [-12.59, 2.17, 42.26], [-10.39, 3.43, 41.96], [-8.42, 1.02, 41.04], [-10.99, 1.05, 40.73], [-9.05, 3.46, 39.8], [-11.57, 3.36, 39.53], [-9.63, 0.96, 38.6], [-12.21, 0.99, 38.29], [-10.25, 3.4, 37.35], [-12.84, 3.45, 37.07], [-10.86, 1.07, 36.07], [-8.54, 2.14, 35.82], [-11.5, 3.41, 35.02], [-9.2, 4.61, 34.56], [-12.11, 1.02, 33.63], [-9.85, 2.22, 33.51], [-11.75, 3.46, 32.6], [-9.0, 3.4, 46.55], [-6.13, 1.1, 45.96], [-3.82, 2.23, 45.65], [-6.64, 3.44, 44.83], [-4.38, 4.69, 44.22], [-7.25, 1.07, 43.49], [-4.98, 2.18, 43.24], [-7.79, 3.37, 42.26], [-5.58, 4.63, 41.96], [-3.61, 2.22, 41.04], [-6.18, 2.25, 40.73], [-4.25, 4.66, 39.8], [-6.76, 4.56, 39.53], [-4.83, 2.16, 38.6], [-7.4, 2.2, 38.29], [-5.43, 4.59, 37.35], [-8.05, 4.67, 37.11], [-6.01, 2.23, 36.09], [-3.7, 3.3, 35.89], [-6.69, 4.49, 35.15], [-4.38, 0.9, 34.55], [-7.31, 2.32, 33.34], [-4.81, 3.25, 33.64], [-6.36, 4.76, 32.87], [-4.19, 4.6, 46.55], [-1.33, 2.3, 45.96], [-18.24, 3.43, 45.65], [-1.83, 4.64, 44.83], [-18.81, 1.08, 44.22], [-2.45, 2.27, 43.49], [-0.17, 3.39, 43.24], [-2.98, 4.57, 42.26], [-0.77, 1.02, 41.96], [-18.04, 3.42, 41.04], [-1.37, 3.45, 40.73], [-18.67, 1.06, 39.8], [-1.96, 0.95, 39.53], [-0.02, 3.36, 38.6], [-2.59, 3.4, 38.29], [-0.62, 0.98, 37.37], [-3.2, 1.02, 37.07], [-1.2, 3.42, 36.1], [-18.2, 4.52, 35.91], [-1.81, 0.92, 35.02], [-18.77, 2.16, 34.53], [-2.34, 3.34, 33.66], [-0.08, 4.5, 33.4], [-2.04, 0.95, 32.62]], "relaxed_positions_A": [[-0.24, 2.4, 7.26], [-2.87, 4.8, 7.23], [-2.35, 2.41, 7.21], [-2.69, 2.4, 9.5], [-0.01, 0.0, 9.34], [-6.95, 2.4, 9.44], [-4.83, 4.81, 9.67], [-0.01, 2.41, 11.78], [-2.39, 0.0, 11.9], [-2.39, 2.4, 11.93], [-4.81, 2.41, 11.99], [-7.23, 0.0, 11.86], [-7.23, 2.4, 11.85], [-2.4, 2.4, 14.29], [0.0, 0.0, 14.29], [-7.21, 2.4, 14.29], [-4.81, 0.0, 14.29], [0.0, 2.4, 16.69], [-2.4, 0.0, 16.69], [-2.4, 2.4, 16.69], [-4.81, 2.4, 16.69], [-7.21, 0.0, 16.69], [-7.21, 2.4, 16.69], [-2.4, 2.4, 19.1], [0.0, 0.0, 19.1], [-7.21, 2.4, 19.1], [-4.81, 0.0, 19.1], [0.0, 2.4, 21.5], [-2.4, 0.0, 21.5], [-2.4, 2.4, 21.5], [-4.81, 2.4, 21.5], [-7.21, 0.0, 21.5], [-7.21, 2.4, 21.5], [-2.4, 2.4, 23.91], [0.0, 0.0, 23.91], [-7.21, 2.4, 23.91], [-4.81, 0.0, 23.91], [-0.04, 2.4, 26.23], [-2.45, 4.79, 26.36], [-2.42, 2.39, 26.32], [-4.81, 2.37, 26.48], [-7.17, 4.8, 26.34], [-7.2, 2.39, 26.3], [-2.12, 2.39, 28.96], [-0.0, -0.01, 28.42], [-7.5, 2.41, 28.94], [-4.8, 4.71, 28.81], [-5.06, 2.17, 31.06], [-8.9, 0.13, 31.36], [-7.42, 2.21, 31.32], [-9.86, 2.4, 7.26], [-12.49, 4.8, 7.23], [-11.96, 2.41, 7.21], [-12.3, 2.4, 9.5], [-9.63, 0.0, 9.34], [-16.57, 2.4, 9.44], [-14.44, 4.81, 9.67], [-9.62, 2.41, 11.78], [-12.01, 0.0, 11.9], [-12.01, 2.4, 11.93], [-14.43, 2.41, 11.99], [-16.85, 0.0, 11.86], [-16.85, 2.4, 11.85], [-12.02, 2.4, 14.29], [-9.62, 0.0, 14.29], [-16.83, 2.4, 14.29], [-14.43, 0.0, 14.29], [-9.62, 2.4, 16.69], [-12.02, 0.0, 16.69], [-12.02, 2.4, 16.69], [-14.43, 2.4, 16.69], [-16.83, 0.0, 16.69], [-16.83, 2.4, 16.69], [-12.02, 2.4, 19.1], [-9.62, 0.0, 19.1], [-16.83, 2.4, 19.1], [-14.43, 0.0, 19.1], [-9.62, 2.4, 21.5], [-12.02, 0.0, 21.5], [-12.02, 2.4, 21.5], [-14.43, 2.4, 21.5], [-16.83, 0.0, 21.5], [-16.83, 2.4, 21.5], [-12.02, 2.4, 23.91], [-9.62, 0.0, 23.91], [-16.83, 2.4, 23.91], [-14.43, 0.0, 23.91], [-9.59, 2.4, 26.22], [-12.04, 0.01, 26.3], [-12.02, 2.41, 26.3], [-14.4, 2.42, 26.37], [-16.81, 0.0, 26.25], [-16.81, 2.41, 26.25], [-11.78, 2.4, 28.76], [-9.65, 4.8, 28.42], [-16.95, 2.39, 28.63], [-14.43, 0.09, 28.71], [-14.39, 2.69, 30.99], [-17.42, -0.02, 30.9], [-16.8, 2.36, 30.94], [-18.6, 1.01, 46.6], [-15.74, 3.53, 46.01], [-13.42, 4.66, 45.7], [-16.24, 1.05, 44.89], [-13.99, 2.31, 44.28], [-16.86, 3.5, 43.55], [-14.59, 4.61, 43.29], [-17.39, 0.99, 42.31], [-15.19, 2.25, 42.02], [-13.22, 4.65, 41.1], [-15.78, 4.68, 40.79], [-13.85, 2.28, 39.85], [-16.37, 2.17, 39.59], [-14.43, 4.58, 38.65], [-17.0, 4.62, 38.35], [-15.04, 2.2, 37.43], [-17.62, 2.23, 37.13], [-15.64, 4.64, 36.19], [-13.4, 0.98, 35.88], [-16.24, 2.18, 35.12], [-14.04, 3.41, 34.55], [-16.87, 4.62, 33.85], [-14.68, 0.99, 33.46], [-16.73, 2.31, 32.67], [-13.79, 2.21, 46.6], [-10.93, 4.73, 46.01], [-8.61, 1.05, 45.7], [-11.43, 2.25, 44.89], [-9.18, 3.51, 44.28], [-12.05, 4.7, 43.55], [-9.78, 1.0, 43.29], [-12.58, 2.19, 42.31], [-10.38, 3.45, 42.02], [-8.41, 1.04, 41.1], [-10.98, 1.07, 40.79], [-9.04, 3.48, 39.85], [-11.56, 3.38, 39.59], [-9.62, 0.98, 38.65], [-12.19, 1.01, 38.35], [-10.24, 3.4, 37.38], [-12.83, 3.45, 37.13], [-10.86, 1.08, 36.12], [-8.56, 2.16, 35.83], [-11.51, 3.42, 35.05], [-9.23, 4.6, 34.58], [-12.13, 1.03, 33.69], [-9.83, 2.22, 33.54], [-11.77, 3.49, 32.64], [-8.98, 3.42, 46.6], [-6.12, 1.12, 46.01], [-3.81, 2.25, 45.7], [-6.63, 3.46, 44.89], [-4.37, 4.71, 44.28], [-7.24, 1.09, 43.55], [-4.97, 2.21, 43.29], [-7.77, 3.39, 42.31], [-5.57, 4.65, 42.02], [-3.6, 2.24, 41.1], [-6.17, 2.27, 40.79], [-4.23, 4.69, 39.85], [-6.75, 4.58, 39.59], [-4.81, 2.18, 38.65], [-7.39, 2.22, 38.35], [-5.44, 4.6, 37.38], [-8.04, 4.65, 37.18], [-6.01, 2.26, 36.13], [-3.7, 3.34, 35.95], [-6.72, 4.57, 35.18], [-4.39, 0.9, 34.58], [-7.33, 2.31, 33.26], [-4.86, 3.25, 33.73], [-6.37, 4.77, 32.89], [-4.17, 4.62, 46.6], [-1.31, 2.33, 46.01], [-18.23, 3.46, 45.7], [-1.82, 4.66, 44.89], [-18.8, 1.11, 44.28], [-2.43, 2.3, 43.55], [-0.16, 3.41, 43.29], [-2.96, 4.59, 42.31], [-0.76, 1.04, 42.02], [-18.03, 3.44, 41.1], [-1.36, 3.47, 40.79], [-18.66, 1.08, 39.85], [-1.94, 0.97, 39.59], [-0.0, 3.38, 38.65], [-2.58, 3.42, 38.35], [-0.62, 1.0, 37.41], [-3.19, 1.02, 37.12], [-1.2, 3.43, 36.15], [-18.21, 4.57, 35.94], [-1.81, 0.95, 35.04], [-18.79, 2.17, 34.55], [-2.38, 3.36, 33.72], [-0.13, 4.55, 33.46], [-2.12, 1.0, 32.65]], "largest_force_eV_per_A": 0.024}, "notes_on_the_results": {"warnings": ["Ca₃SnO's bare levels, and so the dipole, are those of its partly filled plane, and may be far from a real surface's. So may the line-up, where the crystals hardly bond.", "r²SCAN all but closes Ca₃SnO's gap, so its edges are less sure.", "The Fermi level has reached r²SCAN's own valence band, whose carriers hold it back, so the barriers are less sure. The edges are read just behind the relaxed atoms.", "A negative barrier's size isn't reliable, since the edges were corrected after the charge had settled, and the k-mesh misses the band's extremum. It means that there is little or no barrier, and that the other is about the gap.", "The joined cell has rearranged, moving an atom of Ca in Ca₃SnO by 1.7 Å and an atom of Si in TiSi₂ by 1.6 Å, and another search could end elsewhere."]}, "run_times": ["structure search with the learned potential PET-MAD and D3 (196 atoms): 450 s on 16 vCPUs (AMD EPYC).", "r²SCAN+rVV10 potentials and edges of a bulk crystal in our DFT code (5 atoms): 4 s on 16 vCPUs (AMD EPYC).", "HSE06 band edges of a bulk crystal in our DFT code (5 atoms): 8 s on 16 vCPUs (AMD EPYC).", "r²SCAN+rVV10 relaxation of a slab in our DFT code, 3 runs (96 to 196 atoms): 137 to 1,395 s each on 16 vCPUs (AMD EPYC, Intel Xeon).", "r²SCAN+rVV10 single point of a slab in our DFT code (196 atoms): 543 s on 60 vCPUs (AMD EPYC).", "r²SCAN+rVV10 single point of a slab in our DFT code, 2 runs (96 to 100 atoms): 114 to 145 s each on 16 vCPUs (AMD EPYC, Intel Xeon)."]}